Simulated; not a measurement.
{"formula": "FrCdP", "space_group": "P4/nmm", "property": "band gap", "method": {"name": "HSE06, without phonons or spin–orbit coupling, but for the values that name the coupling", "program": "dft", "known_error": "In our tests on 150 semiconductors to which it gave 1 to 4 eV, HSE06 missed the measured gap by 0.3 eV on average, and was up to about 1 eV too narrow in ionic ones."}, "notes": ["The change that spin–orbit coupling makes to the gap is from HSE06 made self-consistent with it.", "In our tests on 16 gaps under 4 eV, HSE06 with the coupling was 0.2 eV narrower than measured on average, and it can be 1 eV narrower in an ionic crystal.", "The remaining notes are on the crystal's structure and ground state.", "Nearly all the compounds of Fr from which the hull is built are copies of like elements' compounds, so a missing competing phase is likelier than usual."], "structure": {"origin_choice": 2, "cell": {"a": 4.531, "c": 8.896}, "sites": [["Fr", "2c", 0.25, 0.25, 0.3511], ["Cd", "2a", 0.75, 0.25, 0], ["P", "2c", 0.25, 0.25, 0.8298]], "relaxed_in": "r²SCAN+rVV10", "starting_structure": "a guess, made by putting other elements into another crystal's structure, with its cell estimated from like compounds, by learned potentials and a fit to DFT's volumes"}, "values": {"band_gap_eV": 1.01, "gap_type": "indirect", "valence_top_at": "Z", "conduction_bottom_at": "Γ", "least_direct_gap_eV": 1.04, "least_direct_gap_at": "Γ", "band_gap_with_spin_orbit_eV": 0.95, "gap_type_with_spin_orbit": "indirect, but nearly direct", "least_direct_gap_with_spin_orbit_eV": 0.97}, "ground_state": {"method": "r²SCAN+rVV10", "program": "dft", "energy_above_hull_meV_per_atom": 0, "band_gap_eV": 0.74, "band_gap_with_spin_orbit_eV": 0.7, "magnetic_order": "none"}, "run_times": {"this_property": ["HSE06 single point (6 atoms, 72 k-points): 11 s on 16 vCPUs (Intel Xeon).", "HSE06 single point with band energies (6 atoms, 18 k-points, bands at 1 k-point): 6 s on 16 vCPUs (Intel Xeon).", "HSE06+SOC single point with band energies (6 atoms, 18 k-points, bands at 1 k-point): 3.4 min on 32 vCPUs (AMD EPYC).", "Together these used 1.9 vCPU-hours."]}}